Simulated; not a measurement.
{"series": "Pairs of an interstitial N with a defect on a site of N in wurtzite GaN, at the charge +1", "what_changes": "the partner", "about": "These values are gathered from the members' own records, and the series may have further members that aren't given here. A pair of members is compared in the methods that have both. The methods disagree on it if two put it in opposite orders, each by more than any stated margin, and it's otherwise too close to tell if one is within that margin. Signs are counted likewise. A percentage is null where the mean size is within the margin. Agreement between methods doesn't show that they're right.", "quantities": [{"quantity": "the relaxation volume with the Fermi level tied to the conduction band's edge, in Å³", "methods_and_checks": ["Plane-wave PAW DFT, from supercells' stresses, with each method on its own lattice. Against measurements, and as a share of their mean size, HSE06 missed the volumes of 12 dopants in Si, Ge, GaAs and diamond by 20% on average, the pressure shifts of 16 levels in Si, Ge, GaAs and InP by 19%, and the traceless dipoles of 6 defects in Si and diamond by 26%, with every clear sign right. Most of those levels' shifts are largely the band's own. No other host was checked, and so no oxide or nitride."], "members": [{"member": "P on a site of N", "note": "At the charge 0 the two parts aren't bonded to each other, but lie on opposite sides of one Ga. At the charge -1 the two parts aren't bonded to each other, but lie on opposite sides of one Ga.", "HSE06": 33.7, "DD-r²SCAN": 33.2, "r²SCAN": 33.4}, {"member": "S on a site of N", "note": "At the charge +1 the two parts aren't bonded to each other, but lie on opposite sides of one Ga. At the charge 0 the two parts aren't bonded to each other, but lie on opposite sides of one Ga.", "HSE06": 30.8, "DD-r²SCAN": 30.3, "r²SCAN": 30.6}], "agreement": {"margin": 0.7, "all methods": {"on_each_member's_sign": {"agree": 2, "disagree": 0}, "on_each_pair's_order": {"agree": 1, "disagree": 0}}, "DD-r²SCAN against HSE06": {"on_each_member's_sign": {"agree": 2, "disagree": 0}, "on_each_pair's_order": {"agree": 1, "disagree": 0}, "mean_difference": -0.5, "mean_absolute_difference_as_percent_of_the_mean_size": 1.6, "mean_absolute_difference_in_changes_between_members_as_percent_of_their_mean_size": 0.0}, "r²SCAN against HSE06": {"on_each_member's_sign": {"agree": 2, "disagree": 0}, "on_each_pair's_order": {"agree": 1, "disagree": 0}, "mean_difference": -0.25, "mean_absolute_difference_as_percent_of_the_mean_size": 0.8, "mean_absolute_difference_in_changes_between_members_as_percent_of_their_mean_size": 3.4}}}]}